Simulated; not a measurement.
{"formula": "Ta2PtS5", "space_group": "Cmcm", "property": "orbital make-up of the electronic states", "method": {"name": "r²SCAN+rVV10, with Löwdin's projections of the states", "program": "our DFT code", "known_error": "In our tests on 61 crystals, our DFT code and VASP agreed within 0.05 eV on a centre and 1 point on a share nine times in ten, but another choice of orbitals often changes a share by 10 to 60% of itself, and typically moves a centre by 0.1 eV, or by 0.3 for an early metal's d and 0.7 for a metal's p."}, "notes": ["Our DFT code projects the states on free atoms' orbitals, made orthogonal by Löwdin's method, and our own script averages over energy, so counts and shares are approximate.", "A shell's centre is the mean energy of the middle 80% of its filled states, over all its element's atoms, and its marks are the means around their 10% and 90% points. Its count includes its share of the bonds, so a formally empty shell has one too.", "Energies are from the Fermi level, and states are counted down to −12 eV, or −17 for Ta 5d and S 3p. A shell may have gaps between its marks, so its centre is a mean and needn't be a level. Weight in a distant band can pull a mark far out, and the centre too.", "Densities of states are of both spins, and are converged to about 5%, except beside narrow peaks and in dips. Those at the Fermi level are averaged over about 0.1 eV, so beside a steep edge they take in its tail.", "The rest of the states lies in shells that aren't named, such as most elements' outer s, or in no orbital, as between the atoms. Most metals' empty p shells aren't projected on, so their neighbours' counts and shares take in part of that weight.", "These states are calculated without spin–orbit coupling, which would split Pt 5d and Ta 5d."], "caution": "The crystal's structure or ground state is in some doubt; see the notes after the results.", "structure": {"cell": {"a": 3.474, "b": 12.43, "c": 15.26}, "sites": [["Pt", "4c", 0, 0.182, 0.25], ["Ta", "8f", 0, 0.2865, 0.6081], ["S", "4c", 0, 0.8171, 0.25], ["S", "8f", 0, 0.0744, 0.1218], ["S", "8f", 0, 0.3414, 0.0528]], "relaxed_in": "r²SCAN+rVV10", "starting_structure": "a guess, made by putting other elements into another crystal's structure, and relaxing or resizing it with learned potentials"}, "values": {"filled_shells": {"Pt 5d": {"electrons_per_atom": 8.6, "centre_eV": -4.26, "lower_mark_eV": -6.6, "upper_mark_eV": -1.2}, "Ta 5d": {"electrons_per_atom": 3.7, "centre_eV": null, "lower_mark_eV": null, "upper_mark_eV": -1.5}, "S 3p": {"electrons_per_atom": 4.4, "centre_eV": -3.93, "lower_mark_eV": -6.4, "upper_mark_eV": -1.5}}, "states_at_the_fermi_level_per_eV_per_atom": 0.1, "mean_states_per_eV_per_atom_in_ranges_from_the_fermi_level": {"−1.5 to 0 eV": 0.34, "−0.3 to 0 eV": 0.11, "0 to 0.3 eV": 0.15, "0 to 1.5 eV": 0.38}, "shares_at_the_fermi_level_percent": {"Ta 5d": 51, "S 3p": 26, "Pt 5d": 16, "the rest": 6}, "states_at_the_fermi_level_per_eV_per_atom_of_its_element": {"Pt 5d": 0.13, "Ta 5d": 0.21, "S 3p": 0.044}}, "ground_state": {"method": "r²SCAN+rVV10", "program": "our DFT code", "energy_above_hull_meV_per_atom": 104, "magnetic_order": "none"}, "notes_on_the_results": {"notes": ["Part of Ta 5d lies far down, among the s bands, which pull its lower mark down to −10.6 eV, and can pull its centre too, which comes out at −4.39 eV, so neither is given as a value.", "Within 1.5 eV of the Fermi level the density of states, per eV and atom and averaged over about 0.1 eV, is highest (0.70) at +0.60 eV. It stays above half of that from +0.48 to +0.88 eV. Within 1.5 eV of the Fermi level it is lowest (0.086) at −0.05 eV.", "The remaining notes are on the crystal's structure and ground state.", "The ground state's bands, in r²SCAN+rVV10, touch or overlap only slightly, and that functional can close a real gap."]}, "run_times": {"this_property": ["Our DFT code, r²SCAN+rVV10 single point with density of states (16 atoms, 363 k-points, 2,000-point k-mesh for the density of states): 44 s on 16 vCPUs (AMD EPYC)."]}}